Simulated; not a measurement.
{"formula": "FrCuNpTe3", "space_group": "Cmcm", "property": "Bader charges", "method": {"name": "r²SCAN+rVV10, with Bader's analysis of the density", "program": "our DFT code", "known_error": "In our tests on over 100 crystals, our DFT code's and VASP's mean charges of an element differed by 0.01 e in the median, and by about 0.3 e at most, in perchlorates, where our DFT code's match a calculation with all the electrons."}, "notes": ["Sites are numbered by element in the order of the structure's list, and are given only where an element's atoms differ by 0.05 e or more.", "A Bader charge is not an oxidation state: in a salt it's usually smaller, and in an alloy it also counts how the atoms share the space.", "Our own script averages the atoms' charges, and gives any maximum of the density on a bond between two like atoms of a non-metal or metalloid to those atoms.", "The values leave out spin–orbit coupling.", "The remaining notes are on the crystal's structure and ground state.", "Nearly all the compounds of Fr from which the hull is built are copies of like elements' compounds, so a missing competing phase is likelier than usual.", "A partly filled 5f shell has several states in r²SCAN, and a calculation can end in one that is up to 0.1 eV per atom above the lowest, with another gap and another ranking of the magnetic orders.", "The ground state's moments on neptunium are the spins alone, without the orbital moments that spin–orbit coupling brings. The real moments on neptunium, and their order, may be quite different, or they may vanish.", "With moments on an open 5f shell, the gap in r²SCAN+rVV10 was typically one to two thirds of HSE06's in our tests, both without spin–orbit coupling, which may narrow them.", "With spin–orbit coupling a gap in r²SCAN+rVV10 is usually too narrow, so it needn't be nearer the real one than the gap without.", "r²SCAN+rVV10 can choose the wrong magnetic order, or give one to a crystal that really has none."], "values": {"mean_charges_e": {"Fr": 0.78, "Cu": 0.18, "Np": 1.68, "Te": -0.88}, "charges_of_unlike_sites_e": {"Te1": -0.83, "Te2": -0.91}, "mean_basin_volumes_Å3": {"Fr": 43.1, "Cu": 16.5, "Np": 21.8, "Te": 43.7}}, "structure": {"cell": {"a": 4.358, "b": 17.076, "c": 11.416}, "sites": [["Fr", "4c", 0, 0.2584, 0.25], ["Cu", "4c", 0, 0.5336, 0.25], ["Np", "4a", 0, 0, 0], ["Te", "4c", 0, 0.944, 0.25], ["Te", "8f", 0, 0.381, 0.5606]], "relaxed_in": "r²SCAN+rVV10", "starting_structure": "a guess, made by putting other elements into another crystal's structure, with its cell estimated from like compounds, by learned potentials and a fit to DFT's volumes"}, "ground_state": {"method": "r²SCAN+rVV10", "program": "our DFT code", "energy_above_hull_meV_per_atom": 0, "magnetic_order": "antiferromagnetic"}, "run_times": {"this_property": ["Our DFT code, r²SCAN+rVV10 single point with Bader charges, with its SCF unconverged (48 atoms, 48 k-points, spin-polarised): 45 min on 32 vCPUs (Intel Xeon).", "Our DFT code, r²SCAN+rVV10 single point with Bader charges (48 atoms, 48 k-points, spin-polarised): 3.0 h on 32 vCPUs (Intel Xeon).", "Together these used 121 vCPU-hours."]}}